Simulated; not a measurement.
{"material": "Ibam Ba₂ZnAs₂(110) on P4/nmm AgLaOS(102)", "family": "junctions of semiconductors and insulators", "design": {"substrate": "AgLaOS", "film": "Ba2ZnAs2", "fit": 1}, "method": "One abrupt interface between two stoichiometric slabs in vacuum, at 0 K, with the film strained to the substrate. Indices are on the axes of each space group's standard setting. Each crystal was relaxed beforehand in r²SCAN+rVV10 in VASP. The learned potential PET-MAD ranked its faces and endings, and with D3 chose the arrangement, and but for magnetic metals and some other magnets set the film's thinning and inner displacements and each slab's far face, which DFT holds as they are. r²SCAN+rVV10 in our DFT code (PAW, 480 eV, dipole correction) relaxed up to 6 Å on each side of the interface, and the same atoms of each slab alone, for up to three pairs of endings. The values are those of the pair with the highest work of separation less the cost of its two cuts, which is the potential's less what the bare slabs gain in DFT. Band edges are those of the unstrained bulk crystals in HSE06, plus any spin–orbit shift from r²SCAN in VASP, lined up by the atoms' potentials in each slab's middle, and followed to the interface along any field there.", "check_against_measurements": {"summary": "The valence offsets were compared with published measurements on 103 pairs, whatever face was measured, and the conduction offsets on 40, many of them derived from measured gaps. They were 0.91 and 0.93 eV off (root mean square). Half of the valence offsets were within 0.38 eV, but 19 missed by over 1 eV, and the worst by 3.9 eV. Sorted afterwards, those with a face that is said to be made neutral by a partly filled plane, or with a warning of a field, did no better than predicting no change, and those with a gap of over 6 eV were about 1.2 eV off. The work and the dipole are unchecked. About a fifth of the library was added after this comparison: most of its magnets, ordered alloys and semimetals, every crystal of over 24 atoms, and those with Pr, Nd or a noble gas.", "properties": {"valence offset": {"bar": "missed, with a mean error in a change of 0.92 eV, against a bar of 0.35 and 1.76 for predicting no change", "least_change_taken_as_resolved": "0.95 eV"}, "conduction offset": {"bar": "missed, with a mean error in a change of 0.70 eV, against a bar of 0.35 and 1.42 for predicting no change", "least_change_taken_as_resolved": "0.95 eV"}}}, "known_limit": "Our DFT code often warns that a k-mesh, which is shifted off Γ, lacks the crystal's symmetry. For 107 bulk crystals with that warning, the HSE06 gaps were within 0.1 eV of VASP's. Its effect on the slabs is untested.", "warnings": ["Nothing tests how far the two crystals would react in time, or whether this interface could be grown. Other faces, endings or oxygen contents can give very different values."], "caution": "Some of these results are doubtful; see the notes after them.", "substrate": {"formula": "AgLaOS", "space_group": "P4/nmm", "lattice_lengths_A": [4.052, 4.052, 9.009], "face": "(102)", "cells_in_the_ending": 1, "outer_planes_before_relaxing": "AgO, S at 0.3 Å, La₂ at 0.8 Å, S at 1.2 Å", "on_the_relaxed_bare_face": "each element's outermost atom lies at a depth of 0.0 Å for O, 0.2 Å for Ag, 0.3 Å for S and 0.7 Å for La", "hse06_gap_eV": 2.39, "r2scan_rvv10_gap_without_spin_orbit_coupling_eV": 1.77, "spin_orbit_coupling_included": true, "bare_ionisation_energy_eV": 5.05, "bare_electron_affinity_eV": 2.66}, "film": {"formula": "Ba2ZnAs2", "space_group": "Ibam", "lattice_lengths_A": [6.881, 13.437, 6.543], "face": "(110)", "cells_in_the_ending": 1, "outer_planes_before_relaxing": "Ba, As at 0.8 Å, Ba at 1.7 Å, As at 2.1 Å", "on_the_relaxed_bare_face": "each element's outermost atom lies at a depth of 0.0 Å for Ba, 0.7 Å for As and 2.6 Å for Zn", "note": "The lattice lengths are the unstrained crystal's, and the bare levels the strained film's.", "hse06_gap_eV": 1.12, "r2scan_rvv10_gap_without_spin_orbit_coupling_eV": 0.87, "spin_orbit_coupling_included": true, "bare_ionisation_energy_eV": 2.49, "bare_electron_affinity_eV": 1.38}, "fit": "2 cells of Ba₂ZnAs₂(110) on 2 of AgLaOS(102), with [1-1-1] along [010], in 98.2 Å² and 176 atoms; the film is strained by +4.5% and −4.8% in the plane and +0.2% along its normal", "values": {"valence_offset_eV": 1.26, "conduction_offset_eV": -0.02, "work_of_separation_J_per_m2": 0.86, "shortest_distance_across_A": 2.56, "interface_dipole_eV": -1.3, "alignment": "between types I and II, as the two conduction edges are nearly level"}, "standard_errors": {}, "definitions": {"valence_offset_eV": "The film's valence edge less the substrate's.", "conduction_offset_eV": "The film's conduction edge less the substrate's.", "work_of_separation_J_per_m2": "The energy to part the interface into two relaxed slabs, with the film still strained.", "shortest_distance_across_A": "The shortest distance between an atom of the substrate and one of the film.", "interface_dipole_eV": "How far joining raises the film's levels against the substrate's, from where a common vacuum level puts them."}, "search": ["the learned potential PET-MAD, with D3's dispersion, relaxed 32 placings, and has a work of separation of 0.87 J/m² for this one", "AgLaOS ends, before relaxing and in one cell of its face, in AgO, S at 0.3 Å, La₂ at 0.8 Å, S at 1.2 Å", "Ba₂ZnAs₂ ends, before relaxing and in one cell of its face, in Ba, As at 0.8 Å, Ba at 1.7 Å, As at 2.1 Å"], "other_endings": [], "bonding": "shortest distance across 2.56 Å (As–Ag, the film's atom first); contacts within 1.17 times their covalent radii and 0.7 Å of both atoms' shortest: As–Ag 3.1 per nm² at 2.56–2.68 Å, Ba–O 2.0 per nm² at 2.64–2.94 Å, Ba–S 4.1 per nm² at 3.11–3.73 Å, As–La 1.0 per nm² at 3.25 Å, Ba–Ag 2.0 per nm² at 3.38–3.73 Å, Ba–La 1.0 per nm² at 4.37 Å", "structure": {"cell_A": [[-8.104, 0.0, 0.0], [-4.052, -12.118, 0.0], [0.0, 0.0, 56.0]], "symbols": "Ag O S La La S Ag O Ag O S La La S Ag O Ag O S La La S Ag O Ag O S La La S Ag O Ag O S La La S Ag O Ag O S La La S Ag O Ag O S La La S Ag O Ag O S La La S Ag O Ag O S La La S Ag O Ag O S La La S Ag O Ag O S La La S Ag O Ag O S La La S Ag O Ba As Ba As Zn Zn As Ba As Ba Ba As Ba As Zn Zn As Ba As Ba Ba As Ba As Zn Zn As Ba As Ba Ba As Ba As Zn Zn As Ba As Ba Ba As Ba As Zn Zn As Ba As Ba Ba As Ba As Zn Zn As Ba As Ba Ba As Ba As Zn Zn As Ba As Ba Ba As Ba As Zn Zn As Ba As Ba", "substrate_atoms": 96, "positions_from_the_learned_potential_A": [[-8.1, -1.4, 7.41], [-8.1, -7.49, 7.12], [-8.1, -10.89, 7.38], [-8.1, -5.26, 7.85], [-6.08, -8.4, 7.85], [-6.08, -2.85, 7.97], [-10.13, -11.98, 8.56], [-6.08, -6.18, 8.6], [-8.1, -10.79, 10.07], [-8.1, -4.81, 10.11], [-8.1, -8.19, 10.42], [-8.11, -2.51, 10.75], [-6.08, -5.72, 10.95], [-6.08, -0.06, 11.23], [-6.08, -9.52, 11.59], [-6.08, -3.44, 11.56], [-8.1, -8.13, 13.07], [-8.1, -2.07, 13.07], [-8.1, -5.48, 13.42], [-8.1, -11.92, 13.75], [-6.08, -2.99, 13.89], [-6.08, -9.42, 14.23], [-6.08, -6.77, 14.58], [-6.08, -0.72, 14.58], [-8.1, -5.42, 16.08], [-8.1, -11.48, 16.08], [-8.1, -2.77, 16.43], [-8.1, -9.21, 16.77], [-6.08, -0.28, 16.91], [-6.08, -6.71, 17.25], [-6.08, -4.07, 17.59], [-6.08, -10.12, 17.59], [-8.17, -2.61, 19.15], [-8.11, -8.78, 19.11], [-8.1, -0.06, 19.43], [-8.1, -6.5, 19.65], [-6.08, -9.7, 19.92], [-6.08, -4.01, 20.22], [-5.96, -1.23, 20.57], [-6.07, -7.41, 20.54], [-8.25, -11.93, 22.51], [-8.11, -6.03, 21.99], [-8.16, -9.47, 22.7], [-8.14, -3.68, 22.45], [-6.11, -6.97, 22.83], [-6.09, -1.46, 23.12], [-8.61, -8.64, 25.71], [-6.19, -4.68, 23.51], [-4.05, -1.4, 7.41], [-4.05, -7.49, 7.12], [-4.05, -10.89, 7.38], [-4.05, -5.26, 7.85], [-10.13, -8.4, 7.85], [-2.02, -2.85, 7.97], [-6.08, -11.98, 8.56], [-10.13, -6.18, 8.6], [-4.05, -10.79, 10.07], [-4.05, -4.81, 10.11], [-4.05, -8.19, 10.42], [-4.05, -2.51, 10.75], [-2.03, -5.72, 10.95], [-2.02, -0.06, 11.23], [-10.13, -9.52, 11.59], [-2.03, -3.44, 11.56], [-4.05, -8.13, 13.07], [-4.05, -2.07, 13.07], [-4.05, -5.48, 13.42], [-4.05, -11.92, 13.75], [-2.03, -2.99, 13.89], [-10.13, -9.42, 14.23], [-10.13, -6.77, 14.58], [-2.03, -0.72, 14.58], [-4.05, -5.42, 16.08], [-4.05, -11.48, 16.08], [-4.05, -2.77, 16.43], [-4.05, -9.21, 16.77], [-2.03, -0.28, 16.91], [-10.13, -6.71, 17.25], [-2.03, -4.07, 17.59], [-10.13, -10.12, 17.59], [-3.96, -2.65, 19.13], [-4.05, -8.77, 19.1], [-4.06, -0.02, 19.38], [-4.07, -6.5, 19.71], [-10.14, -9.71, 19.92], [-2.05, -4.03, 20.27], [-2.08, -1.01, 20.69], [-10.14, -7.4, 20.53], [-11.98, -12.01, 22.23], [-4.05, -6.04, 22.14], [-4.13, -9.49, 22.48], [-4.05, -3.83, 22.88], [-10.09, -6.95, 22.77], [-2.17, -1.37, 23.15], [-10.4, -10.0, 24.16], [-1.9, -4.78, 23.71], [-0.78, -1.97, 48.88], [-7.89, -5.01, 48.21], [-2.78, -6.11, 47.33], [-3.12, -2.79, 46.87], [-8.94, -3.73, 46.28], [-7.9, -6.63, 46.24], [-5.59, -7.54, 45.81], [-5.89, -4.17, 45.42], [-9.09, -5.41, 44.4], [-2.04, -2.42, 43.6], [-3.79, -6.71, 42.94], [-4.88, -3.73, 42.11], [-7.99, -4.94, 41.22], [-8.32, -1.56, 40.77], [-6.04, -2.46, 40.23], [-4.96, -5.43, 40.18], [-2.67, -6.32, 39.63], [-3.0, -2.94, 39.18], [-6.12, -4.15, 38.29], [-5.17, -7.22, 37.47], [-8.95, -5.45, 36.8], [-1.93, -2.47, 35.98], [-5.05, -3.68, 35.08], [-3.35, -6.36, 34.63], [-9.17, -7.26, 34.09], [-2.01, -4.17, 34.04], [-7.83, -5.06, 33.49], [-8.16, -1.68, 33.05], [-3.17, -2.89, 32.15], [-2.23, -5.97, 31.33], [-6.0, -4.19, 30.66], [-4.92, -7.34, 29.7], [-2.18, -2.4, 28.82], [-8.53, -5.21, 28.71], [-6.23, -5.98, 28.03], [-7.05, -2.66, 28.03], [-4.95, -3.82, 27.41], [-3.22, -6.4, 26.91], [-8.39, -1.69, 26.21], [-7.78, -4.71, 25.61], [-6.85, -8.03, 48.88], [-5.86, -11.07, 48.21], [-4.8, -0.05, 47.33], [-9.2, -8.84, 46.87], [-6.92, -9.79, 46.28], [-1.83, -0.57, 46.24], [-7.61, -1.48, 45.81], [-3.86, -10.23, 45.42], [-7.06, -11.47, 44.4], [-8.12, -8.48, 43.6], [-5.82, -0.65, 42.94], [-10.96, -9.79, 42.11], [-5.97, -11.0, 41.22], [-6.3, -7.62, 40.77], [-4.01, -8.52, 40.23], [-11.03, -11.48, 40.18], [-4.7, -0.26, 39.63], [-9.08, -9.0, 39.18], [-4.09, -10.21, 38.29], [-7.2, -1.17, 37.47], [-6.92, -11.51, 36.8], [-8.01, -8.53, 35.98], [-11.12, -9.74, 35.08], [-5.38, -0.3, 34.63], [-3.09, -1.2, 34.09], [-8.09, -10.23, 34.04], [-5.8, -11.12, 33.49], [-6.14, -7.74, 33.05], [-9.25, -8.95, 32.15], [-8.3, -12.02, 31.33], [-3.98, -10.25, 30.66], [-7.03, -1.11, 29.95], [-8.11, -8.52, 28.95], [-6.34, -11.15, 28.42], [-0.03, -0.01, 27.93], [-5.06, -9.07, 27.72], [-10.78, -9.84, 26.81], [-5.26, -0.73, 26.05], [-6.27, -7.64, 26.03], [-5.59, -10.94, 24.93]], "relaxed_positions_A": [[-8.1, -1.4, 7.41], [-8.1, -7.49, 7.12], [-8.1, -10.89, 7.38], [-8.1, -5.26, 7.85], [-6.08, -8.4, 7.85], [-6.08, -2.85, 7.97], [-10.13, -11.98, 8.56], [-6.08, -6.18, 8.6], [-8.1, -10.79, 10.07], [-8.1, -4.81, 10.11], [-8.1, -8.19, 10.42], [-8.11, -2.51, 10.75], [-6.08, -5.72, 10.95], [-6.08, -0.06, 11.23], [-6.08, -9.52, 11.59], [-6.08, -3.44, 11.56], [-8.1, -8.13, 13.07], [-8.1, -2.07, 13.07], [-8.1, -5.48, 13.42], [-8.1, -11.92, 13.75], [-6.08, -2.99, 13.89], [-6.08, -9.42, 14.23], [-6.08, -6.77, 14.58], [-6.08, -0.72, 14.58], [-8.1, -5.42, 16.08], [-8.1, -11.48, 16.08], [-8.1, -2.77, 16.43], [-8.1, -9.21, 16.77], [-6.08, -0.28, 16.91], [-6.08, -6.71, 17.25], [-6.08, -4.07, 17.59], [-6.08, -10.12, 17.59], [-8.14, -2.64, 19.14], [-8.11, -8.78, 19.11], [-8.1, -0.08, 19.44], [-8.1, -6.5, 19.68], [-6.08, -9.71, 19.93], [-6.08, -4.01, 20.21], [-5.97, -1.23, 20.62], [-6.08, -7.41, 20.55], [-8.2, -11.97, 22.53], [-8.12, -6.03, 22.02], [-8.17, -9.49, 22.68], [-8.15, -3.7, 22.48], [-6.11, -6.97, 22.84], [-6.09, -1.46, 23.16], [-8.6, -8.62, 25.75], [-6.19, -4.68, 23.53], [-4.05, -1.4, 7.41], [-4.05, -7.49, 7.12], [-4.05, -10.89, 7.38], [-4.05, -5.26, 7.85], [-10.13, -8.4, 7.85], [-2.02, -2.85, 7.97], [-6.08, -11.98, 8.56], [-10.13, -6.18, 8.6], [-4.05, -10.79, 10.07], [-4.05, -4.81, 10.11], [-4.05, -8.19, 10.42], [-4.05, -2.51, 10.75], [-2.03, -5.72, 10.95], [-2.02, -0.06, 11.23], [-10.13, -9.52, 11.59], [-2.03, -3.44, 11.56], [-4.05, -8.13, 13.07], [-4.05, -2.07, 13.07], [-4.05, -5.48, 13.42], [-4.05, -11.92, 13.75], [-2.03, -2.99, 13.89], [-10.13, -9.42, 14.23], [-10.13, -6.77, 14.58], [-2.03, -0.72, 14.58], [-4.05, -5.42, 16.08], [-4.05, -11.48, 16.08], [-4.05, -2.77, 16.43], [-4.05, -9.21, 16.77], [-2.03, -0.28, 16.91], [-10.13, -6.71, 17.25], [-2.03, -4.07, 17.59], [-10.13, -10.12, 17.59], [-3.99, -2.66, 19.15], [-4.05, -8.77, 19.1], [-4.06, -0.05, 19.38], [-4.07, -6.5, 19.73], [-10.14, -9.72, 19.94], [-2.05, -4.04, 20.25], [-2.08, -1.07, 20.71], [-10.14, -7.4, 20.55], [-12.0, -12.04, 22.3], [-4.05, -6.04, 22.17], [-4.12, -9.51, 22.48], [-4.06, -3.84, 22.92], [-10.09, -6.97, 22.8], [-2.11, -1.37, 23.17], [-10.36, -10.04, 24.17], [-1.9, -4.79, 23.74], [-0.76, -1.96, 48.92], [-7.87, -5.0, 48.25], [-2.76, -6.1, 47.37], [-3.11, -2.78, 46.91], [-8.93, -3.72, 46.33], [-7.89, -6.62, 46.29], [-5.57, -7.53, 45.85], [-5.87, -4.16, 45.46], [-9.07, -5.4, 44.44], [-2.02, -2.42, 43.65], [-3.78, -6.7, 42.98], [-4.86, -3.72, 42.16], [-7.98, -4.93, 41.26], [-8.31, -1.55, 40.81], [-6.02, -2.45, 40.27], [-4.94, -5.42, 40.22], [-2.65, -6.31, 39.67], [-2.99, -2.93, 39.23], [-6.1, -4.14, 38.33], [-5.16, -7.22, 37.51], [-8.93, -5.44, 36.84], [-1.91, -2.46, 36.02], [-5.03, -3.68, 35.12], [-3.34, -6.35, 34.67], [-9.15, -7.25, 34.13], [-1.99, -4.16, 34.08], [-7.81, -5.05, 33.54], [-8.14, -1.67, 33.09], [-3.16, -2.88, 32.2], [-2.21, -5.96, 31.37], [-5.99, -4.18, 30.7], [-4.88, -7.32, 29.73], [-2.18, -2.39, 28.86], [-8.51, -5.18, 28.75], [-6.19, -5.97, 28.04], [-7.07, -2.69, 28.06], [-4.92, -3.8, 27.42], [-3.18, -6.39, 26.95], [-8.38, -1.67, 26.22], [-7.76, -4.68, 25.65], [-6.84, -8.02, 48.92], [-5.85, -11.06, 48.25], [-4.79, -0.04, 47.37], [-9.19, -8.84, 46.91], [-6.9, -9.78, 46.33], [-1.81, -0.56, 46.29], [-7.6, -1.47, 45.85], [-3.84, -10.22, 45.46], [-7.05, -11.46, 44.44], [-8.1, -8.47, 43.65], [-5.8, -0.64, 42.98], [-10.94, -9.78, 42.16], [-5.95, -10.99, 41.26], [-6.28, -7.61, 40.81], [-3.99, -8.51, 40.27], [-11.02, -11.48, 40.22], [-4.68, -0.25, 39.67], [-9.06, -8.99, 39.23], [-4.08, -10.2, 38.33], [-7.18, -1.16, 37.51], [-6.91, -11.5, 36.84], [-7.99, -8.52, 36.02], [-11.11, -9.73, 35.12], [-5.36, -0.29, 34.67], [-3.07, -1.19, 34.13], [-8.07, -10.22, 34.08], [-5.78, -11.11, 33.54], [-6.12, -7.73, 33.09], [-9.24, -8.94, 32.2], [-8.29, -12.02, 31.37], [-3.96, -10.24, 30.7], [-7.01, -1.09, 29.97], [-8.09, -8.5, 29.02], [-6.34, -11.12, 28.45], [-0.06, -0.01, 27.97], [-5.04, -9.06, 27.74], [-10.74, -9.8, 26.81], [-5.3, -0.72, 26.08], [-6.26, -7.63, 26.02], [-5.6, -10.9, 24.98]], "largest_force_eV_per_A": 0.015}, "notes_on_the_results": {"warnings": ["The joined cell has rearranged, moving an atom of Ag in AgLaOS by 3.9 Å, and another search could end elsewhere.", "The crystals have begun to react or mix, and the values include that. These atoms have lost at least half of their shortest bonds to their own crystal, and are bonded to the other: 1 Ag of AgLaOS (from S to As)."]}, "run_times": ["structure search with the learned potential PET-MAD and D3 (176 atoms): 294 s on 16 vCPUs (AMD EPYC).", "r²SCAN+rVV10 potentials and edges of a bulk crystal in our DFT code, 2 runs (8 to 10 atoms): 11 to 13 s each on 16 vCPUs (AMD EPYC, Intel Xeon).", "HSE06 band edges of a bulk crystal in our DFT code, 2 runs (8 to 10 atoms): 13 to 17 s each on 16 vCPUs (AMD EPYC, Intel Xeon).", "r²SCAN+rVV10 relaxation of a slab in our DFT code, 3 runs (80 to 176 atoms): 99 to 842 s each on 16 vCPUs (Intel Xeon).", "r²SCAN+rVV10 single point of a slab in our DFT code, 3 runs (80 to 176 atoms): 101 to 1,159 s each on 16 vCPUs (Intel Xeon)."]}